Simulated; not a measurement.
{"formula": "Y10Al3Sb3", "space_group": "P-62m", "property": "orbital make-up of the electronic states", "method": {"name": "r²SCAN, with Löwdin's projections of the states", "program": "our DFT code", "known_error": "In our tests on 61 crystals, our DFT code and VASP agreed within 0.05 eV on a centre and 1 point on a share nine times in ten, but another choice of orbitals often changes a share by 10 to 60% of itself, and typically moves a centre by 0.1 eV, or by 0.3 for an early metal's d and 0.7 for a metal's p."}, "notes": ["Our DFT code projects the states on free atoms' orbitals, made orthogonal by Löwdin's method, and our own script averages over energy, so counts and shares are approximate.", "A shell's centre is the mean energy of the middle 80% of its filled states, over all its element's atoms, and its marks are the means around their 10% and 90% points. Its count includes its share of the bonds, so a formally empty shell has one too.", "Energies are from the Fermi level, and states are counted down to −17 eV. A shell may have gaps between its marks, so its centre is a mean and needn't be a level. Weight in a distant band can pull a mark far out, and the centre too.", "Densities of states are of both spins, and are converged to about 5%, except beside narrow peaks and in dips. Those at the Fermi level are averaged over about 0.1 eV, so beside a steep edge they take in its tail.", "The rest of the states lies in shells that aren't named, such as most elements' outer s, or in no orbital, as between the atoms. Most metals' empty p shells aren't projected on, so their neighbours' counts and shares take in part of that weight.", "The d shell of Y is wide enough to take in part of the neighbours' states, so its weight in the filled states and at the Fermi level can be too high.", "These states are calculated without spin–orbit coupling, which would split Sb 5p."], "caution": "The crystal's structure or ground state is in some doubt; see the notes after the results.", "values": {"filled_shells": {"Y 4d": {"electrons_per_atom": 2.0, "centre_eV": -1.58, "lower_mark_eV": -5.0, "upper_mark_eV": -0.2}, "Al 3p": {"electrons_per_atom": 2.6, "centre_eV": -1.27, "lower_mark_eV": -3.5, "upper_mark_eV": -0.4}, "Sb 5s": {"electrons_per_atom": 1.5, "centre_eV": -9.89, "lower_mark_eV": -10.2, "upper_mark_eV": -8.4}, "Sb 5p": {"electrons_per_atom": 3.8, "centre_eV": -3.13, "lower_mark_eV": -4.4, "upper_mark_eV": -1.6}}, "states_at_the_fermi_level_per_eV_per_atom": 0.55, "mean_states_per_eV_per_atom_in_ranges_from_the_fermi_level": {"−1.5 to 0 eV": 0.85, "−0.3 to 0 eV": 0.73, "0 to 0.3 eV": 0.57, "0 to 1.5 eV": 0.81}, "shares_at_the_fermi_level_percent": {"Y 4d": 81, "Al 3p": 10, "Sb 5p": 2, "the rest": 7}, "states_at_the_fermi_level_per_eV_per_atom_of_its_element": {"Y 4d": 0.71, "Al 3p": 0.28, "Sb 5s": 0.007, "Sb 5p": 0.056}}, "structure": {"cell": {"a": 8.852, "c": 6.527}, "sites": [["Y", "3f", 0.2394, 0, 0], ["Y", "3g", 0.7601, 0, 0.5], ["Y", "4h", "1/3", "2/3", 0.2422], ["Al", "3f", 0.6048, 0, 0], ["Sb", "3g", 0.3961, 0, 0.5]], "relaxed_in": "r²SCAN", "starting_structure": "a guess, made by putting other elements into another crystal's structure, and relaxing or resizing it with learned potentials"}, "ground_state": {"method": "r²SCAN", "program": "our DFT code", "energy_above_hull_meV_per_atom": 0, "magnetic_order": "ferromagnetic", "kind_of_order_is_decided_in_this_method": false}, "notes_on_the_results": {"notes": ["Within 1.5 eV of the Fermi level the density of states, per eV and atom and averaged over about 0.1 eV, is highest (1.36) at −0.85 eV. It stays above half of that from −1.18 to −0.12 eV. Within 1.5 eV of the Fermi level it is lowest (0.54) at +0.05 eV.", "The remaining notes are on the crystal's structure and ground state.", "The magnetic order is undecided, since the lowest states are too close to rank with confidence. DFT often gives a metal weak moments that the real one lacks, so this one's may not be real."]}, "run_times": {"this_property": ["Our DFT code, r²SCAN single point with density of states, 2 runs (16 atoms, 810-point k-mesh for the density of states, spin-polarised): 2.0 min (150 k-points) and 3.8 min (392 k-points) on 16 vCPUs (AMD EPYC)."]}}